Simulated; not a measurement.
{"formula": "Zr10CoSb5", "space_group": "I422", "property": "orbital make-up of the electronic states", "method": {"name": "r²SCAN, with Löwdin's projections of the states", "program": "our DFT code", "known_error": "In our tests on 61 crystals, our DFT code and VASP agreed within 0.05 eV on a centre and 1 point on a share nine times in ten, but another choice of orbitals often changes a share by 10 to 60% of itself, and typically moves a centre by 0.1 eV, or by 0.3 for an early metal's d and 0.7 for a metal's p."}, "notes": ["Our DFT code projects the states on free atoms' orbitals, made orthogonal by Löwdin's method, and our own script averages over energy, so counts and shares are approximate.", "A shell's centre is the mean energy of the middle 80% of its filled states, over all its element's atoms, and its marks are the means around their 10% and 90% points. Its count includes its share of the bonds, so a formally empty shell has one too.", "Energies are from the Fermi level, and states are counted down to −12 eV, or −17 for Zr 4d, Sb 5s and Sb 5p. A shell may have gaps between its marks, so its centre is a mean and needn't be a level. Weight in a distant band can pull a mark far out, and the centre too.", "Densities of states are of both spins, and are converged to about 5%, except beside narrow peaks and in dips. Those at the Fermi level are averaged over about 0.1 eV, so beside a steep edge they take in its tail.", "The rest of the states lies in shells that aren't named, such as most elements' outer s, or in no orbital, as between the atoms. Most metals' empty p shells aren't projected on, so their neighbours' counts and shares take in part of that weight.", "These states are calculated without spin–orbit coupling, which would split Sb 5p.", "The remaining notes are on the crystal's structure and ground state.", "r²SCAN can give a metal moments that are too large, or that the real one lacks, and can choose the wrong order."], "values": {"filled_shells": {"Zr 4d": {"electrons_per_atom": 3.2, "centre_eV": -1.74, "lower_mark_eV": -5.1, "upper_mark_eV": -0.3}, "Co 3d": {"electrons_per_atom": 7.7, "centre_eV": -2.37, "lower_mark_eV": -3.6, "upper_mark_eV": -0.9}, "Sb 5s": {"electrons_per_atom": 1.4, "centre_eV": -10.3, "lower_mark_eV": -10.9, "upper_mark_eV": -8.6}, "Sb 5p": {"electrons_per_atom": 3.6, "centre_eV": -3.72, "lower_mark_eV": -5.2, "upper_mark_eV": -2.1}}, "states_at_the_fermi_level_per_eV_per_atom": 0.51, "mean_states_per_eV_per_atom_in_ranges_from_the_fermi_level": {"−1.5 to 0 eV": 0.96, "−0.3 to 0 eV": 0.7, "0 to 0.3 eV": 0.51, "0 to 1.5 eV": 0.66}, "shares_at_the_fermi_level_percent": {"Zr 4d": 81, "Sb 5p": 5, "Co 3d": 4, "Sb 5s": 1, "the rest": 9}, "states_at_the_fermi_level_per_eV_per_atom_of_its_element": {"Zr 4d": 0.67, "Co 3d": 0.36, "Sb 5s": 0.008, "Sb 5p": 0.08}}, "structure": {"cell": {"a": 11.146, "c": 5.564}, "sites": [["Zr", "4c", 0, 0.5, 0], ["Zr", "16k", 0.0762, 0.2146, 0.7578], ["Co", "2a", 0, 0, 0], ["Sb", "2b", 0, 0, 0.5], ["Sb", "8j", 0.3368, 0.8368, 0.25]], "relaxed_in": "r²SCAN", "starting_structure": "a guess, made by putting other elements into a structure that a learned potential had relaxed, and scaling its cell"}, "ground_state": {"method": "r²SCAN", "program": "our DFT code", "energy_above_hull_meV_per_atom": 0, "magnetic_order": "ferromagnetic"}, "notes_on_the_results": {"notes": ["Within 1.5 eV of the Fermi level the density of states, per eV and atom and averaged over about 0.1 eV, is highest (1.35) at −0.55 eV. It stays above half of that from −1.33 to −0.12 eV. Within 1.5 eV of the Fermi level it is lowest (0.49) at +0.15 eV."]}, "run_times": {"this_property": ["Our DFT code, r²SCAN single point with density of states (16 atoms, 7×7×7 k-mesh, 13×13×13 k-mesh for the density of states, spin-polarised): 5.8 min on 16 vCPUs (Intel Xeon)."]}}